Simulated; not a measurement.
{"series": "Adsorption of C4F6 on wurtzite ZnO(10-10)", "what_changes": "how the surface is ended", "about": "These values are gathered from the members' own records, and the series may have further members that aren't given here. A pair of members is compared in the methods that have both. The methods disagree on it if two put it in opposite orders, each by more than any stated margin, and it's otherwise too close to tell if one is within that margin. Signs are counted likewise. A percentage is null where the mean size is within the margin. Agreement between methods doesn't show that they're right.", "quantities": [{"quantity": "adsorption energy, in eV", "methods_and_checks": ["Plane-wave PAW DFT, with one adsorbate in a periodic slab's cell. A learned potential proposed the poses, r²SCAN+rVV10 relaxed the best, and the other functionals took its lowest structure, which they relaxed again on metals and left as it was elsewhere, so another form may be lower in them. Each value is for the lowest structure found in which the adsorbate stays whole, counted from the clean slab and the free adsorbate, and is negative for binding. A member that reacted in every start, or in effect in its lowest structure, is missing. Reactions weren't searched for and no barrier was calculated, so a member with no remark on a lower product may be only metastable too. Members can also differ in their cell, as each one's coverage shows, and unlike surfaces in their slab's thickness and in how fully they're ended."], "members": [{"member": "bare wurtzite ZnO(10-10)", "note": "0.7 per nm²; C bonded to the surface's O at 1.32 Å, with 1 Zn–O bond of the slab opened; its class is unchecked against measurements", "r²SCAN+rVV10": -2.29, "rev-vdW-DF2": -1.84, "RPBE-D3": -1.63, "HSE06-D3": -2.0, "ωB97M-V": -2.37}, {"member": "fluorinated wurtzite ZnO(10-10), with 11.9 F per nm²", "note": "0.7 per nm²; C bonded to the surface's O at 1.36 Å, with 2 Zn–O bonds of the slab opened; counted from a metastable form of the clean slab; its class is unchecked against measurements", "r²SCAN+rVV10": -0.97, "rev-vdW-DF2": -0.43, "RPBE-D3": 0.09, "HSE06-D3": -0.54, "ωB97M-V": -0.95}, {"member": "hydroxylated wurtzite ZnO(10-10), with 3.0 terminal OH, 3.0 bridging OH and 3.0 H₂O per nm²", "note": "0.7 per nm²; hydrogen-bonded; the search also met a lower product of a reaction, at -1.30 eV in r²SCAN+rVV10; its class is unchecked against measurements", "r²SCAN+rVV10": -0.55, "rev-vdW-DF2": -0.39, "RPBE-D3": -0.36, "HSE06-D3": -0.43, "ωB97M-V": -0.51}], "agreement": {"margin": 0.05, "all methods": {"on_each_member's_sign": {"agree": 2, "disagree": 1}, "on_each_pair's_order": {"agree": 2, "disagree": 1}}, "rev-vdW-DF2 against r²SCAN+rVV10": {"on_each_member's_sign": {"agree": 3, "disagree": 0}, "on_each_pair's_order": {"agree": 2, "disagree": 0, "too_close_to_tell": 1}, "mean_difference": 0.383, "mean_absolute_difference_as_percent_of_the_mean_size": 30.2, "mean_absolute_difference_in_changes_between_members_as_percent_of_their_mean_size": 21.8}, "RPBE-D3 against r²SCAN+rVV10": {"on_each_member's_sign": {"agree": 2, "disagree": 1}, "on_each_pair's_order": {"agree": 2, "disagree": 1}, "mean_difference": 0.637, "mean_absolute_difference_as_percent_of_the_mean_size": 50.1, "mean_absolute_difference_in_changes_between_members_as_percent_of_their_mean_size": 50.0}, "HSE06-D3 against r²SCAN+rVV10": {"on_each_member's_sign": {"agree": 3, "disagree": 0}, "on_each_pair's_order": {"agree": 3, "disagree": 0}, "mean_difference": 0.28, "mean_absolute_difference_as_percent_of_the_mean_size": 22.0, "mean_absolute_difference_in_changes_between_members_as_percent_of_their_mean_size": 17.8}, "ωB97M-V against r²SCAN+rVV10": {"on_each_member's_sign": {"agree": 3, "disagree": 0}, "on_each_pair's_order": {"agree": 3, "disagree": 0}, "mean_difference": -0.00667, "mean_absolute_difference_as_percent_of_the_mean_size": 3.7, "mean_absolute_difference_in_changes_between_members_as_percent_of_their_mean_size": 6.9}}}]}